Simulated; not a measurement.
{"series": "Covers on the 1.75 nm (0001) film of MoP (WC type) with both faces ending in Mo", "what_changes": "the element on its upper face, at 5.5 atoms per nm²", "about": "These values are gathered from the members' own records, and the series may have further members that aren't given here. A pair of members is compared in the methods that have both. The methods disagree on it if two put it in opposite orders, each by more than any stated margin, and it's otherwise too close to tell if one is within that margin. Signs are counted likewise. A percentage is null where the mean size is within the margin. Agreement between methods doesn't show that they're right.", "quantities": [{"quantity": "the change in the ballistic conductance along [11-20], in % of the bare film's", "methods_and_checks": ["Plane-wave DFT in VASP, for perfect, free-standing cuts through the crystal, relaxed in r²SCAN, and scaled to each other method's lattice. The cover has one atom in every 2 repeats of the bare film, or 5.5 per nm². It's perfectly ordered, so it changes the bands but scatters nothing. Its atoms lie 3.2 Å apart, in rows that are 5.6 Å apart and run at 60° to [11-20] and 30° to [1-100]. PBEsol+SOC has spin–orbit coupling. Sizes are nominal. The ballistic conductance counts the open channels at 300 K, and isn't a resistivity. It hasn't been checked against measurements."], "members": [{"member": "F", "r²SCAN": -3.0, "PBEsol": -9.0, "RPBE": -7.0, "PBEsol+SOC": -8.0}, {"member": "H", "r²SCAN": -5.0, "PBEsol": -10.0, "RPBE": -9.0, "PBEsol+SOC": -10.0}, {"member": "N", "r²SCAN": -21.0, "PBEsol": -24.0, "RPBE": -24.0, "PBEsol+SOC": -24.0}, {"member": "O", "r²SCAN": -11.0, "PBEsol": -15.0, "RPBE": -13.0, "PBEsol+SOC": -14.0}], "agreement": {"margin": 3.0, "all methods": {"on_each_member's_sign": {"agree": 3, "disagree": 0, "too_close_to_tell": 1}, "on_each_pair's_order": {"agree": 5, "disagree": 0, "too_close_to_tell": 1}}, "PBEsol against r²SCAN": {"on_each_member's_sign": {"agree": 3, "disagree": 0, "too_close_to_tell": 1}, "on_each_pair's_order": {"agree": 5, "disagree": 0, "too_close_to_tell": 1}, "mean_difference": -4.5, "mean_absolute_difference_as_percent_of_the_mean_size": 45.0, "mean_absolute_difference_in_changes_between_members_as_percent_of_their_mean_size": 16.7}, "RPBE against r²SCAN": {"on_each_member's_sign": {"agree": 3, "disagree": 0, "too_close_to_tell": 1}, "on_each_pair's_order": {"agree": 5, "disagree": 0, "too_close_to_tell": 1}, "mean_difference": -3.25, "mean_absolute_difference_as_percent_of_the_mean_size": 32.5, "mean_absolute_difference_in_changes_between_members_as_percent_of_their_mean_size": 11.7}, "PBEsol+SOC against r²SCAN": {"on_each_member's_sign": {"agree": 3, "disagree": 0, "too_close_to_tell": 1}, "on_each_pair's_order": {"agree": 5, "disagree": 0, "too_close_to_tell": 1}, "mean_difference": -4.0, "mean_absolute_difference_as_percent_of_the_mean_size": 40.0, "mean_absolute_difference_in_changes_between_members_as_percent_of_their_mean_size": 13.3}}}, {"quantity": "the change in the ballistic conductance along [1-100], in % of the bare film's", "methods_and_checks": ["Plane-wave DFT in VASP, for perfect, free-standing cuts through the crystal, relaxed in r²SCAN, and scaled to each other method's lattice. The cover has one atom in every 2 repeats of the bare film, or 5.5 per nm². It's perfectly ordered, so it changes the bands but scatters nothing. Its atoms lie 3.2 Å apart, in rows that are 5.6 Å apart and run at 60° to [11-20] and 30° to [1-100]. PBEsol+SOC has spin–orbit coupling. Sizes are nominal. The ballistic conductance counts the open channels at 300 K, and isn't a resistivity. It hasn't been checked against measurements."], "members": [{"member": "F", "r²SCAN": 4.0, "PBEsol": -2.0, "RPBE": -1.0, "PBEsol+SOC": -1.0}, {"member": "H", "r²SCAN": 0.0, "PBEsol": -4.0, "RPBE": -4.0, "PBEsol+SOC": -4.0}, {"member": "N", "r²SCAN": -21.0, "PBEsol": -24.0, "RPBE": -24.0, "PBEsol+SOC": -24.0}, {"member": "O", "r²SCAN": -7.0, "PBEsol": -11.0, "RPBE": -11.0, "PBEsol+SOC": -10.0}], "agreement": {"margin": 3.0, "all methods": {"on_each_member's_sign": {"agree": 2, "disagree": 0, "too_close_to_tell": 2}, "on_each_pair's_order": {"agree": 5, "disagree": 0, "too_close_to_tell": 1}}, "PBEsol against r²SCAN": {"on_each_member's_sign": {"agree": 2, "disagree": 0, "too_close_to_tell": 2}, "on_each_pair's_order": {"agree": 5, "disagree": 0, "too_close_to_tell": 1}, "mean_difference": -4.25, "mean_absolute_difference_as_percent_of_the_mean_size": 53.1, "mean_absolute_difference_in_changes_between_members_as_percent_of_their_mean_size": 11.0}, "RPBE against r²SCAN": {"on_each_member's_sign": {"agree": 2, "disagree": 0, "too_close_to_tell": 2}, "on_each_pair's_order": {"agree": 5, "disagree": 0, "too_close_to_tell": 1}, "mean_difference": -4.0, "mean_absolute_difference_as_percent_of_the_mean_size": 50.0, "mean_absolute_difference_in_changes_between_members_as_percent_of_their_mean_size": 7.3}, "PBEsol+SOC against r²SCAN": {"on_each_member's_sign": {"agree": 2, "disagree": 0, "too_close_to_tell": 2}, "on_each_pair's_order": {"agree": 5, "disagree": 0, "too_close_to_tell": 1}, "mean_difference": -3.75, "mean_absolute_difference_as_percent_of_the_mean_size": 46.9, "mean_absolute_difference_in_changes_between_members_as_percent_of_their_mean_size": 8.5}}}]}